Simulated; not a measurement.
{"formula": "Ac3Cu2CmO8", "space_group": "P4mm", "property": "Bader charges", "method": {"name": "r²SCAN+U (U = 3 eV on Cu), with Bader's analysis of the density", "program": "our DFT code", "known_error": "In our tests on over 100 crystals, our DFT code's and VASP's mean charges of an element differed by 0.01 e in the median, and by about 0.3 e at most, in perchlorates, where our DFT code's match a calculation with all the electrons."}, "notes": ["Sites are numbered by element in the order of the structure's list, and are given only where an element's atoms differ by 0.05 e or more.", "A Bader charge is not an oxidation state: in a salt it's usually smaller, and in an alloy it also counts how the atoms share the space.", "Our own script averages the atoms' charges, and gives any maximum of the density on a bond between two like atoms of a non-metal or metalloid to those atoms.", "Electrons between the atoms, as in an electride, count as an atom's unless the density has a maximum there.", "The values leave out spin–orbit coupling.", "The remaining notes are on the crystal's structure and ground state.", "Nearly all the compounds of Cm from which the hull is built are copies of like elements' compounds, so a missing competing phase is likelier than usual.", "r²SCAN+U can choose the wrong magnetic order, or give one to a crystal that really has none."], "caution": "The crystal's structure or ground state is in some doubt; see the notes after the results.", "values": {"mean_charges_e": {"Cu": 0.99, "Ac": 2.23, "Cm": 2.13, "O": -1.35}, "charges_of_unlike_sites_e": {"Cu1": 1.02, "Cu2": 0.96, "O1": -1.39, "O2": -1.29, "O3": -1.44, "O4": -1.28}, "mean_basin_volumes_Å3": {"Cu": 12.8, "Ac": 20.7, "Cm": 16.8, "O": 13.4}}, "structure": {"cell": {"a": 4.049, "c": 12.921}, "sites": [["Cu", "1a", 0, 0, 0], ["Cu", "1b", 0.5, 0.5, 0.4809], ["Ac", "1a", 0, 0, 0.3327], ["Ac", "1a", 0, 0, 0.6322], ["Ac", "1b", 0.5, 0.5, 0.8443], ["Cm", "1b", 0.5, 0.5, 0.1332], ["O", "2c", 0.5, 0, 0.2244], ["O", "2c", 0.5, 0, 0.4799], ["O", "2c", 0.5, 0, 0.738], ["O", "2c", 0.5, 0, 0.996]], "relaxed_in": "r²SCAN+U (U = 3 eV on Cu)", "starting_structure": "a guess, made by putting other elements into another crystal's structure, with its cell estimated from like compounds, by learned potentials and a fit to DFT's volumes"}, "ground_state": {"method": "r²SCAN+U", "program": "our DFT code", "energy_above_hull_meV_per_atom": 36, "magnetic_order": "antiferromagnetic"}, "notes_on_the_results": {"notes": ["The remaining notes are on the crystal's structure and ground state.", "The crystal comes out as a metal with its U, which suits insulators: a U favours moments, and an order of charges or orbitals that would open a gap can be missed.", "Spin–orbit coupling takes the ground state's density of states at the Fermi level from 0.20 to 0.32 per eV per atom."]}, "run_times": {"this_property": ["Our DFT code, r²SCAN+U single point with Bader charges (28 atoms, 210 k-points, spin-polarised): 5.0 min on 16 vCPUs (Intel Xeon)."]}}